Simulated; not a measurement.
{"film": "amorphous InGaZnO₄", "defect": "one H in an oxygen vacancy", "series": "Single H atoms in oxygen vacancies in amorphous InGaZnO₄, from site to site", "method": "Plane-wave PAW DFT in our DFT code, at the one k-point (¼, ¼, ¼) and at the film's own fixed lattice. r²SCAN found the structures, with the middle of a smooth cutoff at 330 eV in the searches and then at 540 eV. HSE06, DD-PBE0 and HISS are single points at those structures, at 510 eV. DD-PBE0 has 1/ε∞ = 0.276 of exact exchange, by the film's calculated ε∞, and HISS is a double range-separated hybrid. An even number of electrons was relaxed without spin, and then tested for a lower magnetic state in r²SCAN, but in the hybrids only at saddles with a narrow gap. \"HSE06, relaxed\" is no single point, but has each structure converged again in HSE06. At each charge DFT relaxed starting structures about the site, and for a full shell that stayed there a learned potential proposed more. The lowest form at the site was taken, which needn't be the lowest in the cell. Where hops were searched, it then settled, step by step, into any lower minimum that it reaches with its electrons kept, either over less than 0.2 eV or, if that minimum is no hop away, by a way no higher than its lowest hop. Values are for the settled form unless they say otherwise. Only forms with the H on metal were searched, and a hydroxyl beside trapped electrons may lie lower. Further electrons count as the defect's if a metal within 4.2 Å of the H has a good share of them, so their trap may be a new bond beside it. Some starts at −1 moved metals or an O by 1 to 3 Å to make room for one, and how fast such a form arises is unknown. The learned potential followed up only the first round of those starts, and only where that gave a new or lower form. A hop moves an O or H by over 1.5 Å to another site, or changes what an H is bonded to. It keeps any trapped electrons at every minimum and saddle on its way, and in r²SCAN has a barrier back of at least 0.15 eV. Its barrier is r²SCAN's highest saddle over the start, with no zero-point energy or correction for images. Where it has several, those within 0.1 eV of that one were tested too, and some lower ones, as where its prefactor is large. Its rate adds the waiting time over any of them that lengthens the wait by a quarter or more in some method. An untested one may still be the slowest. A rate is along that one way, and counts no time in any minimum but the start. A hop's end may fall further. A single hop may be undone, so these aren't the activation energies of diffusion. Climbing-image nudged elastic bands (NEBs) ran towards the likeliest neighbouring minima. A saddle was sought at each hump, and any that converged was relaxed down both sides, until saddles, or NEBs with no hump, joined the two ends, or a few rounds had run. The lowest hops found are given, with each sort of end in turn. Rates are from harmonic transition-state theory with quantum modes and no thermal expansion, times Skodje and Truhlar's tunnelling factor for a parabolic barrier. A prefactor is one saddle's rate divided by exp(−barrier/kT), so it includes the zero-point energy, which the barrier leaves out. Every method's rate has r²SCAN's prefactor, in which any other mode within 15 cm⁻¹ of zero counts as 15. The modes are the whole cell's, at the lower cutoff. Structures and charges are r²SCAN's. In, Ga and Zn count as bonded to O within 2.65, 2.35 and 2.5 Å, and to H within 2.45, 2.2 and 2.25. A bond to O is broken or made if it passes that by 0.15 Å on both sides. Coordinates are in Å from the O, the vacant site, the H or the middle of two H.", "film's_making": "The film is modelled by 8 cubic, periodic and stoichiometric cells of 168 atoms, with no surface and no hydrogen of their own. A learned potential cooled each from a melt, at 10 K/ps from 1,900 to 700 K, at no pressure. r²SCAN relaxed the cells to zero pressure, though a cube keeps a shear stress of about 1 GPa, and aged them: it put a vacancy (neutral, and +2) or a proton at each O, or a hydride beside each metal atom, relaxed, undid that and relaxed again, and kept any form that was over 0.04 eV lower with no O–O or metal–metal bond. A wider search can still find lower ones. A sputtered or ALD film isn't made so, and its structure may differ.", "known_errors": "At 34 sites r²SCAN's search was repeated with twice the effort and another seed. Of their 50 lowest barriers, 37 stayed within 0.05 eV. The rest moved by a median of 24%, and three several-fold, mostly as the defect began in another form. At the full cutoff and with opposite finite differences, 12 hops' r²SCAN prefactors moved by 0.08 of a decade (root mean square; 20%), but the harmonic approximation itself wasn't tested. Converged again in cells eight times as large, in r²SCAN at the lower cutoff, 61 barriers moved by 0.10 eV (root mean square; 12% of their mean), and most where the defect rearranges the film widely. Nine more had saddles whose filled level lay over r²SCAN's conduction edge or within 0.3 eV of it, and at least four of those ionised. Even with their electrons kept at the defect, the nine fell by 25% on average (17% in HSE06 at those structures), and two by over 75%. At the same structures, 31 r²SCAN barriers differed in VASP by 0.05 eV (root mean square; 6%). Against the RPA at the same structures, 36 barriers of defects with H were on average 12% lower in r²SCAN, and 7 to 8% in HSE06 and DD-PBE0, while HISS's scattered by 12%. For 24 of bare vacancies, the root mean square difference was 5% in HSE06 and DD-PBE0, 10% in r²SCAN and 14% in HISS.", "lab_check": "We found no measured barrier or rate that is known to be this defect's, so these values are unchecked. Models of films' anneals and transistors' drift that were built on like calculations have missed their tests against measurements.", "cell": {"atoms": "In24 Ga24 Zn24 O96", "side_Å": 12.92, "film's_density_g/cm³": 5.84}, "site": "cell 3, site 119 (InGaZn2), an O that was chosen at random, apart from its cell's others", "charges": [{"charge": "+1", "start": {"vacant_O_site_in_the_perfect_film": {"its_metals_(and_how_many_O_each_has)": "Ga at 1.86 Å (4 O), Zn at 2.03 Å (5 O), Zn at 2.16 Å (5 O), In at 2.26 Å (6 O)", "Bader_charge_e": -1.32, "electron's_potential_energy_over_the_mean_at_O_eV": -0.11}, "hydrogen_is": "H on metal", "hydrogen": [{"nearest_O_Å": 2.643, "its_metals": "Ga at 1.61 Å (3 O), Zn at 1.94 Å (4 O)", "Bader_charge_e": -0.45}]}, "search": "50 relaxations at neighbouring places, 33 NEBs and 44 saddles", "hops": [{"hop": "from H on metal to a hydroxyl", "saddles_on_the_way": 4, "H_moves_Å": [1.27], "film's_change": {"furthest_move": "Ga by 0.66 Å", "move_over_0.5_Å": "1 Ga, 2 O and 1 Zn", "bonds_broken": "2 Ga–O and 1 Zn–O", "bonds_made": "1 Ga–O"}, "saddle": {"its_unstable_mode_moves_most": "H", "hydrogen": [{"nearest_O_Å": 1.423, "next_O_Å": 2.64, "between_those_O_Å": 2.98, "nearest_O's_metals": "Zn at 1.91 Å (4 O), In at 2.08 Å (5 O), Zn at 2.21 Å (6 O)", "its_metals": "Ga at 1.75 Å (3 O), Zn at 2.13 Å (3 O)", "Bader_charge_e": -0.05}], "atoms_within_3.5_Å_of_the_moving_H_xyz": "H 0.00 0.00 0.00; O 0.46 -0.14 -1.34; Ga -1.57 -0.33 0.70; Zn 0.66 0.76 1.88; Zn 0.93 -1.97 -1.07; In 1.19 1.81 -1.19; O -2.09 -1.49 -0.59; O 1.91 1.79 0.74; Zn -1.32 -0.90 -2.40; O -2.70 1.16 0.69; O 0.77 -2.93 0.56; O -0.67 3.02 -0.90; Ga -2.33 2.07 -0.92; O 0.94 -0.81 3.01; O -1.91 -1.17 2.40; O -2.25 0.91 -2.35; In -0.12 -2.50 2.37", "imaginary_wavenumber_cm⁻¹": 1195}, "end": {"hydrogen_is": "a hydroxyl", "hydrogen": [{"nearest_O_Å": 0.994, "next_O_Å": 2.57, "between_those_O_Å": 3.03, "nearest_O's_metals": "Zn at 2.00 Å (4 O), In at 2.16 Å (5 O), Zn at 2.32 Å (6 O)", "Bader_charge_e": 0.48}], "trapped_electrons": {"of_the_highest_filled_level": "Ga with 3 O has 17% (and gains 0.74 e), Zn with 3 O has 15% (and gains 0.36 e)", "closest_of_those_metals": "Ga–Zn at 2.56 Å, against 3.42 in the perfect film"}}, "end_over_the_start_eV": {"r²SCAN": 0.74, "HSE06": 0.72, "DD-PBE0": 0.76, "HISS": 0.93, "HSE06, relaxed": 0.7}, "barrier_eV": {"r²SCAN": 1.29, "HSE06": 1.33, "DD-PBE0": 1.38, "HISS": 1.55, "HSE06, relaxed": 1.33}, "barrier's_range_across_methods": {"eV": 0.26, "percent_of_their_mean": 19}, "zero-point_change_eV": -0.08, "rates": {"100 °C": {"prefactor_THz": 920.0, "log10_of_the_rate_per_second": {"r²SCAN": -2.4, "HSE06": -3.0, "DD-PBE0": -3.6, "HISS": -6.0, "HSE06, relaxed": -3.0}, "range_in_decades": 3.6, "H's_rate_over_D's": 3.3}, "250 °C": {"prefactor_THz": 340.0, "log10_of_the_rate_per_second": {"r²SCAN": 2.1, "HSE06": 1.7, "DD-PBE0": 1.3, "HISS": -0.4, "HSE06, relaxed": 1.7}, "range_in_decades": 2.5, "H's_rate_over_D's": 2.1}, "400 °C": {"prefactor_THz": 230.0, "log10_of_the_rate_per_second": {"r²SCAN": 4.7, "HSE06": 4.4, "DD-PBE0": 4.1, "HISS": 2.8, "HSE06, relaxed": 4.4}, "range_in_decades": 2.0, "H's_rate_over_D's": 1.8}}}, {"hop": "from H on metal to a hydroxyl", "saddles_on_the_way": 1, "H_moves_Å": [2.46], "film's_change": {"furthest_move": "Zn by 1.16 Å", "move_over_0.5_Å": "2 Zn", "bonds_broken": "1 In–O and 3 Zn–O", "bonds_made": "1 Ga–O and 2 Zn–O"}, "saddle": {"its_unstable_mode_moves_most": "H", "hydrogen": [{"nearest_O_Å": 1.331, "next_O_Å": 2.41, "between_those_O_Å": 2.84, "nearest_O's_metals": "In at 2.12 Å (5 O), Zn at 2.23 Å (4 O), In at 2.24 Å (6 O)", "its_metals": "Zn at 1.82 Å (4 O), Ga at 1.91 Å (3 O), In at 2.32 Å (5 O)", "Bader_charge_e": 0.03}], "atoms_within_3.5_Å_of_the_moving_H_xyz": "H 0.00 0.00 0.00; O 0.62 -0.40 1.10; Zn 0.57 1.69 0.34; Ga -1.63 0.06 -0.98; In -0.35 -2.22 0.59; O -2.14 -0.86 0.68; Zn -1.76 0.48 2.15; O -0.56 2.03 1.95; O 0.55 -2.56 -1.23; O 1.80 2.24 -1.10; Zn 0.66 -1.49 -2.80; O -2.17 -1.10 -2.31; O -2.85 1.49 -1.04; O 3.43 -0.41 0.16", "imaginary_wavenumber_cm⁻¹": 1397}, "end": {"hydrogen_is": "a hydroxyl", "hydrogen": [{"nearest_O_Å": 0.973, "next_O_Å": 1.93, "between_those_O_Å": 2.86, "nearest_O's_metals": "In at 2.16 Å (6 O), In at 2.16 Å (5 O)", "Bader_charge_e": 0.57}], "trapped_electrons": {"of_the_highest_filled_level": "Ga with 3 O has 20% (and gains 0.69 e), Zn with 3 O has 18% (and gains 0.48 e)", "closest_of_those_metals": "Ga–Zn at 2.51 Å, against 3.42 in the perfect film"}}, "end_over_the_start_eV": {"r²SCAN": 0.53, "HSE06": 0.45, "DD-PBE0": 0.49, "HISS": 0.68, "HSE06, relaxed": 0.45}, "barrier_eV": {"r²SCAN": 1.64, "HSE06": 1.7, "DD-PBE0": 1.76, "HISS": 2.01, "HSE06, relaxed": 1.69}, "barrier's_range_across_methods": {"eV": 0.37, "percent_of_their_mean": 21}, "zero-point_change_eV": -0.1, "rates": {"100 °C": {"prefactor_THz": 3400.0, "log10_of_the_rate_per_second": {"r²SCAN": -6.6, "HSE06": -7.4, "DD-PBE0": -8.2, "HISS": -11.6, "HSE06, relaxed": -7.4}, "range_in_decades": 5.1, "H's_rate_over_D's": 5.5}, "250 °C": {"prefactor_THz": 680.0, "log10_of_the_rate_per_second": {"r²SCAN": -0.9, "HSE06": -1.5, "DD-PBE0": -2.1, "HISS": -4.5, "HSE06, relaxed": -1.5}, "range_in_decades": 3.6, "H's_rate_over_D's": 2.4}, "400 °C": {"prefactor_THz": 400.0, "log10_of_the_rate_per_second": {"r²SCAN": 2.4, "HSE06": 1.9, "DD-PBE0": 1.5, "HISS": -0.5, "HSE06, relaxed": 1.9}, "range_in_decades": 2.8, "H's_rate_over_D's": 1.9}}}, {"hop": "H moves among the metals", "saddles_on_the_way": 3, "H_moves_Å": [3.73], "film's_change": {"furthest_move": "O by 0.85 Å", "move_over_0.5_Å": "3 O and 1 Zn", "bonds_broken": "2 Ga–O and 3 Zn–O", "bonds_made": "2 Ga–O and 2 Zn–O"}, "saddle": {"its_unstable_mode_moves_most": "H", "hydrogen": [{"nearest_O_Å": 2.282, "its_metals": "Ga at 1.66 Å (4 O), Zn at 2.20 Å (4 O), In at 2.40 Å (5 O)", "Bader_charge_e": -0.47}], "atoms_within_3.5_Å_of_the_moving_H_xyz": "H 0.00 0.00 0.00; Ga 1.37 -0.87 0.33; Zn -0.85 0.39 1.99; O -0.88 1.92 0.86; O 0.39 -1.96 -1.18; In -1.36 1.65 -1.09; O 0.87 -0.76 2.18; O 2.61 0.42 -0.06; O -2.01 -0.20 -1.85; Zn -1.64 -1.96 -1.08; Ga 1.91 2.05 -0.52; O 0.61 2.32 -1.74; Ga 0.75 -1.50 -2.96; O -1.88 -2.88 0.60", "imaginary_wavenumber_cm⁻¹": 96}, "end": {"hydrogen_is": "H on metal", "hydrogen": [{"nearest_O_Å": 2.332, "its_metals": "Ga at 1.76 Å (4 O), Ga at 1.77 Å (4 O)", "Bader_charge_e": -0.51}]}, "end_over_the_start_eV": {"r²SCAN": 2.19, "HSE06": 2.23, "DD-PBE0": 2.26, "HISS": 2.43, "HSE06, relaxed": 2.23}, "barrier_eV": {"r²SCAN": 2.35, "HSE06": 2.33, "DD-PBE0": 2.34, "HISS": 2.4, "HSE06, relaxed": 2.33}, "barrier's_range_across_methods": {"eV": 0.07, "percent_of_their_mean": 3}, "zero-point_change_eV": 0.02, "rates": {"100 °C": {"prefactor_THz": 1.9, "log10_of_the_rate_per_second": {"r²SCAN": -19.5, "HSE06": -19.2, "DD-PBE0": -19.3, "HISS": -20.1, "HSE06, relaxed": -19.2}, "range_in_decades": 0.9, "H's_rate_over_D's": 1.1}, "250 °C": {"prefactor_THz": 2.2, "log10_of_the_rate_per_second": {"r²SCAN": -10.3, "HSE06": -10.1, "DD-PBE0": -10.2, "HISS": -10.8, "HSE06, relaxed": -10.1}, "range_in_decades": 0.7, "H's_rate_over_D's": 1.1}, "400 °C": {"prefactor_THz": 2.3, "log10_of_the_rate_per_second": {"r²SCAN": -5.2, "HSE06": -5.1, "DD-PBE0": -5.1, "HISS": -5.6, "HSE06, relaxed": -5.1}, "range_in_decades": 0.5, "H's_rate_over_D's": 1.1}}, "notes": ["In HISS there is little or no barrier back, so the end wouldn't last."]}]}], "note_on_the_runs": "A run of rough relaxations has up to four, with the time of all and the steps of the longest.", "run_times": ["rough r²SCAN relaxations of a search, in our DFT code, 17 runs (168 atoms): 301 to 587 s each on 8 vCPUs (AMD EPYC).", "rough r²SCAN bands, with their saddles and descents, in our DFT code, 33 runs (168 atoms): 146 to 2,679 s each on 8 vCPUs (AMD EPYC).", "r²SCAN saddle search and single point, in our DFT code, 3 runs (168 atoms): 209 to 237 s each on 8 vCPUs (AMD EPYC).", "single points in HSE06, DD-PBE0, HISS, with the search for lower states, in our DFT code, 6 runs (168 atoms): 40 to 59 s each on one H200.", "HSE06 saddle search and single point, in our DFT code, 3 runs (168 atoms): 27 to 29 s each on one H200.", "r²SCAN relaxation and single point, in our DFT code, 3 runs (168 atoms): 203 to 282 s each on 8 vCPUs (AMD EPYC).", "HSE06 relaxation and single point, in our DFT code, 3 runs (168 atoms): 20 to 24 s each on one H200.", "the whole cell's rough r²SCAN force constants, by finite differences, in our DFT code, 4 runs (168 atoms): 166 to 191 s each on one H200."]}